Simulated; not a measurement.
{"property": "how strain changes a point defect's energies", "host": "wurtzite AlN", "formula": "AlN", "defect": "Ca on a site of Al paired with Zn on a site of Al", "symbol": "Ca_Al–Zn_Al", "method": "Plane-wave PAW DFT, in a supercell of 300 sites with one k-point at Γ, Gaussian smearing of 0.01 eV and no symmetry, at 0 K and without vibrations, dispersion or spin–orbit coupling. Each charge starts from its own lowest site, structure and spin, which a search of many sites, rebonded shapes and random moves had found in r²SCAN and HSE06, without strain and with an older build. HSE06 relaxed the atoms to 0.005 eV/Å without strain, and to 0.01 at each strain of the series. DD-r²SCAN and r²SCAN each moved the atoms again, without strain. Each method has its own lattice and elastic constants, and its cutoff's middle is 510 eV in HSE06, 570 eV in DD-r²SCAN and 570 eV in r²SCAN. DD-r²SCAN is a dielectric-dependent global hybrid on r²SCAN, whose 23.6% of exact exchange is the inverse of r²SCAN's optical permittivity. G₀W₀ gives only the slope of the host's gap, on r²SCAN's orbitals and lattice and among 6×6×2 k-points, and warned that its gap or screening isn't converged. Each relaxed cell was searched for lower electronic states, with an open shell's net spin held. A strained one starts from the unstrained structure and magnetic order, so another form may come lower under strain. Dipoles come from the stress less the perfect supercell's, averaged over the defect's own symmetry. Charged formation energies have Kumagai and Oba's correction, with r²SCAN's static permittivity and its slope in the strain. Their dipoles take the band edge's own slope, in place of the program's estimated offset.", "known_error": "Against measurements, and as a share of their mean size, HSE06 missed the volumes of 12 dopants in Si, Ge, GaAs and diamond by 20% on average, the pressure shifts of 16 levels in Si, Ge, GaAs and InP by 19%, and the traceless dipoles of 6 defects in Si and diamond by 26%, with every clear sign right. Most of those levels' shifts are largely the band's own. No other host was checked, and so no oxide or nitride.", "definitions": "Strain and stress are positive in tension. The conventional cell's a lies along x and its b in the plane of x and y, and tensors are listed as xx, yy, zz, yz, xz and xy. The elastic dipole is minus the formation energy's slope in the strain, with the atoms' chemical potentials fixed. The relaxation volume is that energy's slope in the pressure, where 1 Å³ is 6.24 meV/GPa. It's the crystal's change of volume at a fixed number of sites. An atom's listed neighbours are only its nearest, and may leave out bonds that are over about a tenth longer. A charged defect's values depend on where its electrons go, and have the Fermi level tied to the valence band's top unless they name the conduction band. Where a strain splits either edge, dipoles and slopes take its mean, while the series takes the highest valence state and the lowest conduction one. Under biaxial strain the crystal is a film on the named plane with a free face, and under uniaxial stress a bar along the named direction with free sides, both by linear elasticity. Slopes are for the printed orientation under each equivalent plane or direction. The series takes at each sign the one that lowers the energy most, as if the defect could turn. Each charge is oriented and turned by itself, so the difference of two charges' printed slopes needn't be a level's. The values hold only for the printed form and its copies under the host's symmetry. Any form on an unlike site or along an unlike bond (basal instead of along c, or the reverse) wasn't strained, though it can lie close in energy and have slopes of the other sign.", "notes": ["At the charge +1: Another spin lay close in the search, so the spin is uncertain.", "By the search it can also take the charge -2, at which it wasn't strained."], "host_crystal": {"space_group": "P6_3mc", "a_b_c_Å": {"HSE06": [3.105, 3.105, 4.968], "DD-r²SCAN": [3.094, 3.094, 4.951], "r²SCAN": [3.107, 3.107, 4.979]}, "volume_per_atom_Å3": {"HSE06": 10.37, "DD-r²SCAN": 10.26, "r²SCAN": 10.41}, "bulk_modulus_GPa": {"HSE06": 212, "DD-r²SCAN": 220, "r²SCAN": 210}, "elastic_constants_in_HSE06_GPa": {"C11": 406, "C12": 140, "C13": 110, "C33": 381, "C44": 123, "C66": 133}, "band_gap_eV": {"HSE06": 5.62, "DD-r²SCAN": 6.79, "r²SCAN": 4.91}, "gap_under_pressure_meV_per_GPa": {"HSE06": 43.7, "DD-r²SCAN": 43.8, "r²SCAN": 42.1, "G₀W₀": 47.5}, "dipole_to_add_per_unit_charge_for_the_conduction_band_in_HSE06_eV": [12.2, 12.2, 4.4, 0.0, 0.0, 0.0]}, "states": [{"charge": 1, "net_spin_μB": 1, "structure_in_HSE06": {"point_group_within_0.04_Å": "m", "in_words": "One Zn has 4 N at 1.97 to 2.06 Å, and lies on a site of Al, which in the perfect crystal has 4 neighbours at a mean 1.89 Å. One Ca has 4 N at 2.19 to 2.26 Å, 1 Zn at 2.99 Å and 2 Al at 3.03 Å, and lies 0.26 Å from a site of Al, which in the perfect crystal has 4 neighbours at a mean 1.89 Å. The host's other largest moves are N by 0.42 Å, N by 0.42 Å and N by 0.35 Å. The largest moments, in μB, are 0.64 on N, 0.64 on N and -0.58 on N.", "nearest_atoms_Å": ["Ca 0.81 0.47 1.17", "Zn -0.81 -0.47 -1.17", "N -0.77 -2.37 -1.67", "N -2.43 0.52 -1.67", "N 0.90 0.52 -1.56", "N -1.06 -0.61 0.87", "N 2.68 -0.64 0.71", "N 0.78 2.65 0.71", "N 0.78 0.45 3.43", "Al 2.43 -0.48 -1.21", "Al 0.80 2.34 -1.21"]}, "Bader_charges_and_volumes_in_HSE06": "Zn +1.11 e and 9.9 Å³; Ca +1.48 e and 11.3 Å³; the perfect host's Al +2.48 e and 3.7 Å³; the perfect host's N -2.48 e and 17.0 Å³", "elastic_dipole_eV": {"HSE06": [20.6, 20.5, 21.8, -1.1, -1.8, 0.1], "DD-r²SCAN": [21.2, 21.2, 22.8, -1.1, -1.8, 0.0], "r²SCAN": [19.8, 20.0, 20.5, -0.9, -1.6, -0.2]}, "relaxation_volume_Å3": {"HSE06": 15.9, "DD-r²SCAN": 15.9, "r²SCAN": 15.4}, "relaxation_volume_with_the_Fermi_level_at_the_conduction_band_Å3": {"HSE06": 22.9, "DD-r²SCAN": 22.9, "r²SCAN": 22.1}, "slopes_of_the_formation_energy": {"meV_per_%_of_biaxial_strain": {"(0 0 1)": {"HSE06": -286, "DD-r²SCAN": -295, "r²SCAN": -286}}, "meV_per_%_of_strain_under_uniaxial_stress": {"[1 0 0], [1 1 0]": {"HSE06": -102, "DD-r²SCAN": -105, "r²SCAN": -101}, "[0 1 0]": {"HSE06": -100, "DD-r²SCAN": -104, "r²SCAN": -104}}}}, {"charge": 0, "net_spin_μB": 2, "structure_in_HSE06": {"point_group_within_0.04_Å": "1", "in_words": "One Zn has 4 N at 1.98 to 2.04 Å, and lies on a site of Al, which in the perfect crystal has 4 neighbours at a mean 1.89 Å. One Ca has 4 N at 2.16 to 2.27 Å, 1 Zn at 2.99 Å and 2 Al at 3.01 to 3.04 Å, and lies 0.23 Å from a site of Al, which in the perfect crystal has 4 neighbours at a mean 1.89 Å. The host's other largest moves are N by 0.44 Å and N by 0.39 Å. The largest moments, in μB, are 0.64 on N, 0.62 on N and 0.13 on Ca.", "nearest_atoms_Å": ["Ca 0.80 0.43 1.19", "Zn -0.80 -0.43 -1.19", "N -0.77 -2.34 -1.71", "N -2.44 0.56 -1.71", "N 0.90 0.55 -1.61", "N -1.10 -0.61 0.83", "N 0.78 2.54 0.73", "N 2.70 -0.62 0.68", "N 0.78 0.47 3.45", "Al 0.80 2.37 -1.11", "Al 2.42 -0.44 -1.24"]}, "Bader_charges_and_volumes_in_HSE06": "Zn +1.11 e and 9.9 Å³; Ca +1.46 e and 11.2 Å³", "elastic_dipole_eV": {"HSE06": [23.3, 23.3, 16.4, -0.4, -1.7, -0.1], "DD-r²SCAN": [24.0, 24.0, 17.2, -0.3, -1.7, -0.1], "r²SCAN": [22.4, 22.7, 15.2, -0.6, -1.6, -0.3]}, "relaxation_volume_Å3": {"HSE06": 15.7, "DD-r²SCAN": 15.6, "r²SCAN": 15.1}, "slopes_of_the_formation_energy": {"meV_per_%_of_biaxial_strain": {"(0 0 1)": {"HSE06": -372, "DD-r²SCAN": -383, "r²SCAN": -367}}, "meV_per_%_of_strain_under_uniaxial_stress": {"[1 0 0], [1 1 0]": {"HSE06": -131, "DD-r²SCAN": -136, "r²SCAN": -129}, "[0 1 0]": {"HSE06": -133, "DD-r²SCAN": -137, "r²SCAN": -135}}}}, {"charge": -1, "net_spin_μB": 1, "structure_in_HSE06": {"point_group_within_0.04_Å": "m", "in_words": "One Zn has 4 N at 1.99 to 2.03 Å, and lies on a site of Al, which in the perfect crystal has 4 neighbours at a mean 1.89 Å. One Ca has 4 N at 2.18 to 2.27 Å, 1 Zn at 2.98 Å and 2 Al at 3.03 Å, and lies 0.19 Å from a site of Al, which in the perfect crystal has 4 neighbours at a mean 1.89 Å. The host's other largest moves are N by 0.44 Å. The largest moments, in μB, are 0.64 on N.", "nearest_atoms_Å": ["Ca 0.75 0.43 1.21", "Zn -0.75 -0.43 -1.21", "N -0.73 -2.35 -1.74", "N -2.40 0.55 -1.74", "N 0.94 0.54 -1.66", "N -1.11 -0.64 0.78", "N 2.62 -0.56 0.70", "N 0.82 2.55 0.70", "N 0.81 0.47 3.48", "Al 2.45 -0.44 -1.14", "Al 0.84 2.35 -1.14"]}, "Bader_charges_and_volumes_in_HSE06": "Zn +1.10 e and 10.0 Å³; Ca +1.44 e and 11.1 Å³", "elastic_dipole_eV": {"HSE06": [27.0, 27.1, 11.1, -0.5, -0.8, 0.0], "DD-r²SCAN": [27.9, 27.9, 11.5, -0.5, -0.8, 0.0], "r²SCAN": [26.3, 26.3, 10.0, -0.5, -0.9, 0.0]}, "relaxation_volume_Å3": {"HSE06": 15.9, "DD-r²SCAN": 15.8, "r²SCAN": 15.4}, "relaxation_volume_with_the_Fermi_level_at_the_conduction_band_Å3": {"HSE06": 8.9, "DD-r²SCAN": 8.8, "r²SCAN": 8.7}, "slopes_of_the_formation_energy": {"meV_per_%_of_biaxial_strain": {"(0 0 1)": {"HSE06": -477, "DD-r²SCAN": -494, "r²SCAN": -471}}, "meV_per_%_of_strain_under_uniaxial_stress": {"[1 0 0], [1 1 0], [0 1 0]": {"HSE06": -169, "DD-r²SCAN": -176, "r²SCAN": -168}}}}], "levels": [{"transition": "(+1/0)", "notes": ["In r²SCAN it lies outside the gap."], "above_the_valence_band_eV": {"HSE06": 0.41, "DD-r²SCAN": 0.93, "r²SCAN": -0.01}, "growth_of_its_distance_from_the_valence_band_meV_per_GPa": {"HSE06": -2, "DD-r²SCAN": -2, "r²SCAN": -2}, "growth_of_its_distance_from_the_conduction_band_meV_per_GPa": {"HSE06": 45, "DD-r²SCAN": 46, "r²SCAN": 44}}, {"transition": "(0/-1)", "above_the_valence_band_eV": {"HSE06": 0.91, "DD-r²SCAN": 1.45, "r²SCAN": 0.51}, "growth_of_its_distance_from_the_valence_band_meV_per_GPa": {"HSE06": 2, "DD-r²SCAN": 1, "r²SCAN": 2}, "growth_of_its_distance_from_the_conduction_band_meV_per_GPa": {"HSE06": 42, "DD-r²SCAN": 42, "r²SCAN": 40}}], "agreement_of_the_methods": "Each of the defect's volumes and slopes has 3 methods. Of the 15 that aren't close to zero, they agree on every sign, and their range is a median 4% of the largest size.", "series_in_HSE06": {"hydrostatic_pressure": {"volume_change_%": [-1.5, 0.0, 1.5], "pressure_GPa": [3.27, 0.0, -3.08], "band_gap_eV": [5.761, 5.623, 5.485], "charge_+1": {"change_in_formation_energy_meV": [317, 0, -313], "the_same_at_the_conduction_band_meV": [455, 0, -450], "mean_distance_from_Zn_to_its_4_nearest_N_Å": [1.991, 2.003, 2.015], "mean_distance_from_Ca_to_its_4_nearest_N_Å": [2.214, 2.225, 2.237]}, "charge_0": {"change_in_formation_energy_meV": [312, 0, -309], "mean_distance_from_Zn_to_its_4_nearest_N_Å": [1.991, 2.003, 2.015], "mean_distance_from_Ca_to_its_4_nearest_N_Å": [2.202, 2.213, 2.225]}, "charge_-1": {"change_in_formation_energy_meV": [317, 0, -314], "mean_distance_from_Zn_to_its_4_nearest_N_Å": [1.992, 2.004, 2.016], "mean_distance_from_Ca_to_its_4_nearest_N_Å": [2.194, 2.206, 2.218]}, "(+1/0)_above_the_valence_band_eV": [0.401, 0.406, 0.41], "(0/-1)_above_the_valence_band_eV": [0.915, 0.911, 0.906]}, "biaxial_strain_on_(0 0 1)": {"strain_%": [-2.0, -1.0, 0.0, 1.0, 2.0], "stress_GPa": [-10.51, -5.05, 0.0, 4.65, 8.92], "volume_change_per_unit_strain": 1.42, "band_gap_eV": [6.014, 5.84, 5.623, 5.405, 5.189], "rise_of_the_valence_top_beyond_its_mean_slope_meV": [28, -2, 0, -4, -15], "charge_+1": {"change_in_formation_energy_meV": [548, 272, 0, -300, -623], "the_same_at_the_conduction_band_meV": [940, 489, 0, -518, -1056], "mean_distance_from_Zn_to_its_4_nearest_N_Å": [1.974, 1.988, 2.003, 2.018, 2.033], "mean_distance_from_Ca_to_its_4_nearest_N_Å": [2.195, 2.21, 2.225, 2.241, 2.257]}, "charge_0": {"change_in_formation_energy_meV": [703, 362, 0, -381, -776], "mean_distance_from_Zn_to_its_4_nearest_N_Å": [1.976, 1.989, 2.003, 2.017, 2.032], "mean_distance_from_Ca_to_its_4_nearest_N_Å": [2.183, 2.198, 2.213, 2.229, 2.245]}, "charge_-1": {"change_in_formation_energy_meV": [900, 474, 0, -479, -962], "mean_distance_from_Zn_to_its_4_nearest_N_Å": [1.977, 1.99, 2.004, 2.018, 2.032], "mean_distance_from_Ca_to_its_4_nearest_N_Å": [2.177, 2.191, 2.206, 2.222, 2.238]}, "(+1/0)_above_the_valence_band_eV": [0.561, 0.496, 0.406, 0.325, 0.253], "(0/-1)_above_the_valence_band_eV": [1.107, 1.022, 0.911, 0.812, 0.725]}, "uniaxial_stress_along_[1 0 0]_unless_another_is_named": {"strain_%": [-1.0, 0.0, 1.0], "stress_GPa": [-3.53, 0.0, 3.35], "volume_change_per_unit_strain": 0.51, "band_gap_eV": [5.698, 5.623, 5.544], "charge_+1": {"direction": ["[0 1 0]", null, "[1 0 0]"], "change_in_formation_energy_meV": [92, 0, -110], "the_same_at_the_conduction_band_meV": [167, 0, -189], "mean_distance_from_Zn_to_its_4_nearest_N_Å": [1.997, 2.003, 2.008], "mean_distance_from_Ca_to_its_4_nearest_N_Å": [2.22, 2.225, 2.231]}, "charge_0": {"direction": ["[1 1 0]", null, "[0 1 0]"], "change_in_formation_energy_meV": [124, 0, -140], "mean_distance_from_Zn_to_its_4_nearest_N_Å": [1.998, 2.003, 2.008], "mean_distance_from_Ca_to_its_4_nearest_N_Å": [2.209, 2.213, 2.219]}, "charge_-1": {"direction": ["[1 0 0]", null, "[0 1 0]"], "change_in_formation_energy_meV": [164, 0, -174], "mean_distance_from_Zn_to_its_4_nearest_N_Å": [1.999, 2.004, 2.01], "mean_distance_from_Ca_to_its_4_nearest_N_Å": [2.2, 2.206, 2.211]}, "(+1/0)_above_the_valence_band_eV": [0.438, 0.406, 0.376], "(0/-1)_above_the_valence_band_eV": [0.95, 0.911, 0.877]}}, "run_times": ["HSE06 relaxation and search for lower states of the perfect supercell, in the DFT code (300 atoms): 30 s on one H100.", "HSE06 relaxation and search for lower states, in the DFT code, 3 runs (300 atoms): 40 to 68 s each on one H100.", "HSE06 relaxations and searches for lower states under strain of the perfect supercell, in the DFT code, 5 runs (300 atoms): 50 to 97 s each on one H200.", "HSE06 relaxations and searches for lower states under strain, in the DFT code, 3 runs (300 atoms): 277 to 291 s each on one H100.", "DD-r²SCAN relaxation and search for lower states of the perfect supercell, in the DFT code (300 atoms): 43 s on one H200.", "DD-r²SCAN relaxation and search for lower states, in the DFT code, 3 runs (300 atoms): 52 to 81 s each on one H100.", "r²SCAN relaxation and search for lower states of the perfect supercell, in the DFT code (300 atoms): 66 s on 16 vCPUs (AMD EPYC).", "r²SCAN relaxation and search for lower states, in the DFT code, 3 runs (300 atoms): 322 to 500 s each on 16 vCPUs (AMD EPYC 9755, Intel Xeon 6975P-C)."]}